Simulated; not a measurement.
{"formula": "Y2As4O9", "space_group": "P-1", "property": "surface energy and band edges", "of": {"face": "(1 0 0)", "termination": "O, with O at 0.22 Å, O at 0.42 Å and As at 0.55 Å beneath it as cut"}, "method": {"name": "r²SCAN on a slab", "program": "dft"}, "notes": ["The cut breaks 5.6 Y–O (2.34 to 2.51 Å) bonds per nm², for the two new faces together.", "The slab is bare and stoichiometric. A learned potential (PET-OMat) chose its cut and starting positions, from which r²SCAN relaxed it, with its middle held.", "The remaining notes are on the crystal's structure and ground state.", "The gap in r²SCAN is typically 20 to 30% too narrow, by our tests."], "caution": "Some of these results are doubtful; see the notes after them.", "structure": {"cell": {"a": 6.7, "b": 7.444, "c": 9.613, "alpha": 95.73, "beta": 104.07, "gamma": 104.51}, "sites": [["Y", "2i", 0.2224, 0.0318, 0.409], ["Y", "2i", 0.2565, 0.5594, 0.3813], ["As", "2i", 0.1849, 0.2714, 0.0715], ["As", "2i", 0.2433, 0.4177, 0.7112], ["As", "2i", 0.3077, 0.8525, 0.7047], ["As", "2i", 0.3212, 0.743, 0.0846], ["O", "2i", 0.014, 0.729, 0.3332], ["O", "2i", 0.1001, 0.829, 0.0004], ["O", "2i", 0.1249, 0.6041, 0.645], ["O", "2i", 0.1274, 0.966, 0.6232], ["O", "2i", 0.1774, 0.5156, 0.1223], ["O", "2i", 0.2189, 0.247, 0.2528], ["O", "2i", 0.3427, 0.3743, 0.559], ["O", "2i", 0.3745, 0.8426, 0.2644], ["O", "2i", 0.4103, 0.8296, 0.5505]], "relaxed_in": "r²SCAN", "starting_structure": "a guess, made by putting other elements into another crystal's structure, and relaxing or resizing it with learned potentials", "slab": {"atoms": 90, "thickness_A": 18.7, "surface_cell": {"a": 7.44, "b": 9.61, "gamma": 95.7}}}, "values": {"surface_energy_J_per_m2": null, "ionisation_energy_eV": null, "electron_affinity_eV": null}, "ground_state": {"method": "r²SCAN", "program": "dft", "energy_above_hull_meV_per_atom": 8, "magnetic_order": "none"}, "notes_on_the_results": {"notes": ["More than 3.5 Å below the face, neighbouring atoms move 0.5 Å against each other as the slab relaxes, so it may no longer be a piece of this crystal. So its figures are unreliable, and none is given as a value."], "on_the_method": {"known_error": "None applies, since it gives no value."}}, "run_times": {"this_property": ["The learned potential PET-OMat, first guess at the structure, which DFT may not use (30 atoms): 13 s on 4 vCPUs (AMD EPYC).", "The learned potential PET-OMat, screening and relaxations of candidate slabs, 4 runs: from 4.0 min (at most 128 atoms, 1 face) to 13 min (at most 128 atoms, 14 faces) on 16 vCPUs (Intel Xeon), summing to 30 min.", "r²SCAN relaxation in a fixed cell, 8 runs (6 k-points, cell with vacuum): from 43 s (60 atoms, 6 steps) to 2.7 min (90 atoms, 10 steps) on 16 vCPUs (Intel Xeon), summing to 13 min.", "r²SCAN single point, 13 runs: from 5 s (30 atoms, 30 k-points) to 71 s (90 atoms, 6 k-points, cell with vacuum) on 16 vCPUs, summing to 7.6 min.", "r²SCAN single point with band energies, 4 runs (90 atoms, bands at 17 k-points, cell with vacuum): from 1.9 min (6 k-points) to 3.4 min (9 k-points) on 16 vCPUs (Intel Xeon), summing to 11 min.", "r²SCAN single point with band energies, 2 runs (30 atoms, 18 k-points, bands at 1 k-point): 11 s each on 4 vCPUs (AMD EPYC).", "HSE06 single point with band energies (30 atoms, 18 k-points, bands at 1 k-point): 40 s on 16 vCPUs (Intel Xeon).", "HSE06 single point, 2 runs (60 atoms, 4 k-points, cell with vacuum): 2.0 to 2.1 min each on 16 vCPUs (Intel Xeon).", "Together these used 18 vCPU-hours.", "These runs were for 4 cuts of its faces together."]}}